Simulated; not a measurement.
{"material": "amorphous Ge₁₂Sb₁₁Se₅₁.₆S₂₅.₄", "family": "chalcogenide glasses", "design": {"Ge": 12, "As": 0, "Sb": 11, "Si": 0, "Ga": 0, "chalcogens": {"Se": 67, "S": 33}}, "nominal_atomic_percent": {"Ge": 12, "Sb": 11, "Se": 51.59, "S": 25.41}, "method": "One small cell of this glass. Two learned potentials were used, both NEPs fitted to r²SCAN-D3. The second is the first, fitted further with 1,739 structures of Sb with S, Se or Te. The second quenched this cell from the melt, at the density of its own larger glasses. The first's quench, which is also among the runs, only gave the glass's own record its density. r²SCAN-D3 in the DFT code relaxed the atoms without spin, with the volume held, and HSE06 was run on the result. A gap lies between a cell's highest filled and lowest empty levels at Γ. The gap without tail states leaves about four orbitals per hundred atoms out of each band. The formation energy is from the elements' crystals, with no correction. The quench is many orders of magnitude faster than any real melt's, and the glass has no hydrogen or pores, so a deposited film may be denser or lighter. This composition may crystallise or unmix when it is really melted. The potentials' structures are approximate, which can leave the gaps a little too narrow, and the second's haven't been compared with measurements.", "check_against_measurements": "None of these values has been checked against measurements.", "atoms_in_the_cell": {"Ge": 9, "S": 21, "Sb": 10, "Se": 42}, "shows_crystalline_order": false, "formation_energy_ev_per_atom": -0.094, "r2scan_gap_ev": null, "r2scan_gap_without_tail_states_ev": 1.748, "hse06_gap_ev": null, "hse06_gap_without_tail_states_ev": 2.326, "relaxation": {"converged": true, "largest_force_left_ev_per_angstrom": 0.029}, "structure_from_the_learned_potential": {"cubic_cell_side_angstrom": 13.684, "positions_angstrom": {"Ge": [[0.804, 0.562, 9.794], [0.127, 0.939, 13.227], [9.473, 13.64, 9.137], [13.683, 5.958, 6.593], [9.045, 7.594, 11.923], [3.774, 6.211, 12.845], [6.087, 7.917, 10.608], [5.607, 9.34, 4.051], [0.59, 5.426, 3.28]], "S": [[3.304, 5.947, 1.356], [10.078, 11.0, 0.768], [9.25, 4.133, 3.441], [10.974, 12.462, 3.557], [1.72, 2.499, 13.294], [6.659, 13.14, 1.295], [3.042, 0.284, 9.265], [0.509, 13.059, 11.708], [11.247, 7.458, 11.408], [4.396, 2.376, 1.696], [13.252, 9.678, 2.144], [12.094, 7.67, 13.273], [10.496, 12.799, 1.571], [7.796, 6.484, 10.441], [10.002, 12.083, 7.631], [8.654, 1.268, 12.807], [12.707, 6.393, 4.6], [4.155, 0.598, 4.878], [3.743, 12.654, 10.649], [0.208, 2.58, 9.749], [4.882, 4.412, 12.142]], "Sb": [[5.965, 2.229, 5.258], [12.607, 10.137, 13.496], [6.836, 10.671, 1.287], [2.644, 1.625, 3.264], [11.352, 9.961, 3.679], [11.815, 11.398, 9.178], [13.522, 4.122, 13.497], [1.229, 9.153, 5.036], [9.927, 1.322, 5.155], [3.1, 4.073, 10.459]], "Se": [[1.329, 3.982, 6.414], [2.866, 11.074, 5.734], [3.556, 10.598, 9.829], [0.001, 13.353, 1.55], [6.707, 2.284, 8.767], [12.863, 10.582, 5.704], [11.867, 2.185, 12.91], [7.102, 0.048, 9.351], [6.499, 6.423, 5.954], [8.593, 9.954, 11.835], [5.952, 6.989, 3.753], [1.387, 9.899, 10.507], [4.752, 9.77, 6.226], [7.723, 8.231, 6.791], [6.877, 13.604, 12.835], [1.848, 6.173, 11.437], [8.679, 3.456, 9.303], [7.634, 10.511, 3.759], [2.309, 13.069, 1.938], [5.149, 8.168, 12.776], [9.189, 3.831, 5.634], [4.591, 5.192, 8.601], [7.594, 0.232, 5.121], [8.61, 6.699, 0.418], [4.399, 10.167, 2.218], [1.309, 6.935, 1.555], [4.323, 7.452, 9.077], [12.034, 5.448, 8.234], [9.8, 2.104, 2.666], [9.554, 4.606, 0.02], [6.122, 3.151, 2.764], [9.893, 7.565, 6.111], [10.709, 12.895, 11.019], [1.334, 7.785, 7.273], [7.708, 3.278, 12.931], [1.541, 9.661, 12.801], [6.974, 10.085, 10.127], [2.533, 4.828, 4.564], [13.44, 13.051, 8.037], [10.444, 2.096, 8.638], [11.01, 7.574, 8.194], [13.195, 3.551, 2.36]]}}, "structure_relaxed_by_dft": {"cubic_cell_side_angstrom": 13.684, "positions_angstrom": {"Ge": [[0.563, 1.063, 9.424], [0.159, 1.227, 12.982], [9.151, 13.149, 8.983], [0.039, 6.072, 6.764], [9.002, 7.421, 12.272], [3.691, 6.131, 12.596], [6.169, 7.424, 10.536], [5.639, 9.388, 4.323], [0.741, 5.679, 3.376]], "S": [[3.07, 5.674, 1.057], [9.971, 11.078, 1.119], [9.023, 4.033, 3.713], [11.33, 12.735, 3.582], [1.85, 2.661, 13.281], [6.591, 13.212, 1.647], [2.645, 0.387, 8.698], [0.283, 13.502, 11.276], [11.23, 7.226, 11.929], [4.73, 2.792, 1.608], [13.556, 10.043, 2.156], [11.974, 7.787, 0.083], [10.471, 12.954, 1.672], [8.005, 6.129, 10.757], [9.911, 11.894, 7.282], [8.814, 1.142, 12.945], [12.929, 6.699, 4.721], [4.266, 0.536, 4.548], [3.518, 13.366, 10.404], [0.379, 3.206, 9.48], [4.959, 4.445, 12.078]], "Sb": [[6.089, 2.026, 5.132], [12.797, 10.145, 13.508], [6.839, 10.734, 1.543], [2.845, 1.695, 2.905], [11.555, 10.239, 3.579], [11.988, 11.626, 8.628], [0.115, 4.445, 13.61], [1.398, 9.128, 5.311], [9.876, 1.184, 5.537], [3.073, 3.669, 10.459]], "Se": [[1.258, 4.049, 6.44], [2.946, 11.044, 6.158], [3.705, 11.158, 10.281], [0.155, 13.501, 1.226], [6.139, 1.551, 8.615], [13.14, 10.831, 5.618], [12.014, 2.682, 12.834], [6.816, 13.11, 9.435], [6.615, 5.945, 5.319], [8.233, 9.683, 11.996], [5.438, 7.131, 3.598], [1.718, 9.996, 10.657], [4.881, 9.785, 6.559], [7.476, 7.518, 6.784], [6.871, 0.085, 13.213], [1.897, 5.913, 11.05], [7.852, 2.877, 9.437], [7.837, 10.173, 3.872], [2.485, 13.243, 1.448], [5.015, 8.09, 12.535], [9.013, 3.661, 5.914], [4.549, 4.603, 8.393], [7.617, 13.654, 5.325], [8.35, 6.57, 0.735], [4.404, 10.422, 2.63], [1.637, 7.256, 1.799], [4.714, 6.888, 8.716], [11.853, 5.629, 8.162], [9.715, 2.118, 2.912], [9.621, 4.623, 0.545], [6.678, 2.672, 2.523], [9.711, 8.015, 6.035], [10.494, 12.335, 10.701], [1.298, 7.883, 7.589], [8.429, 3.272, 12.561], [1.64, 9.573, 12.977], [7.252, 9.477, 9.867], [2.589, 5.074, 4.766], [12.741, 0.281, 7.756], [9.807, 1.798, 8.575], [10.908, 7.785, 8.007], [13.241, 3.894, 2.424]]}}, "notes_on_the_results": {"why_null": "Values of r2scan_gap_ev and hse06_gap_ev that aren't known to be sound are left out."}, "run_times": ["the first learned potential's quench at 0.5 K/ps in LAMMPS, 4 melts to a run, 4 runs (399 to 401 atoms): 5,650 to 8,356 s each on 4 vCPUs (AMD EPYC).", "the second learned potential's quench at 0.5 K/ps in LAMMPS, 16 melts to a run: 6,845 s on 16 vCPUs (AMD EPYC).", "the second learned potential's quench of small cells in LAMMPS, 6 cells to a run: 101 s on 8 vCPUs (Intel Xeon).", "r²SCAN-D3 relaxation of the atoms in the DFT code, 6 cells to a run: 811 s on 16 vCPUs (Intel Xeon).", "HSE06 single point, 6 cells to a run: 135 s on 16 vCPUs (AMD EPYC).", "r²SCAN-D3 single point, 6 cells to a run: 98 s on 16 vCPUs (Intel Xeon)."]}